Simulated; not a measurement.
{"material": "Pa-3 PtP₂(110) on F-43m InSb(110)", "family": "junctions of semiconductors and insulators", "design": {"substrate": "InSb", "film": "PtP2", "fit": 1}, "method": "One abrupt interface between two stoichiometric slabs in vacuum, at 0 K, with the film strained to the substrate. Indices are on the axes of each space group's standard setting. Each crystal was relaxed beforehand in r²SCAN+rVV10 in VASP. The learned potential PET-MAD ranked its faces and endings, and with D3 chose the arrangement, and but for magnetic metals and some other magnets set the film's thinning and inner displacements and each slab's far face, which DFT holds as they are. r²SCAN+rVV10 in our DFT code (PAW, 480 eV, dipole correction) relaxed up to 6 Å on each side of the interface, and the same atoms of each slab alone, for up to three pairs of endings. The values are those of the pair with the highest work of separation less the cost of its two cuts, which is the potential's less what the bare slabs gain in DFT. Band edges are those of the unstrained bulk crystals in HSE06, plus any spin–orbit shift from r²SCAN in VASP, lined up by the atoms' potentials in each slab's middle, and followed to the interface along any field there.", "check_against_measurements": {"summary": "The valence offsets were compared with published measurements on 103 pairs, whatever face was measured, and the conduction offsets on 40, many of them derived from measured gaps. They were 0.91 and 0.93 eV off (root mean square). Half of the valence offsets were within 0.38 eV, but 19 missed by over 1 eV, and the worst by 3.9 eV. Sorted afterwards, those with a face that is said to be made neutral by a partly filled plane, or with a warning of a field, did no better than predicting no change, and those with a gap of over 6 eV were about 1.2 eV off. The work and the dipole are unchecked. About a fifth of the library was added after this comparison: most of its magnets, ordered alloys and semimetals, every crystal of over 24 atoms, and those with Pr, Nd or a noble gas.", "properties": {"valence offset": {"bar": "missed, with a mean error in a change of 0.92 eV, against a bar of 0.35 and 1.76 for predicting no change", "least_change_taken_as_resolved": "0.95 eV"}, "conduction offset": {"bar": "missed, with a mean error in a change of 0.70 eV, against a bar of 0.35 and 1.42 for predicting no change", "least_change_taken_as_resolved": "0.95 eV"}}}, "known_limit": "Our DFT code often warns that a k-mesh, which is shifted off Γ, lacks the crystal's symmetry. For 107 bulk crystals with that warning, the HSE06 gaps were within 0.1 eV of VASP's. Its effect on the slabs is untested.", "warnings": ["Nothing tests how far the two crystals would react in time, or whether this interface could be grown. Other faces, endings or oxygen contents can give very different values."], "caution": "Some of these results are doubtful; see the notes after them.", "substrate": {"formula": "InSb", "space_group": "F-43m", "lattice_lengths_A": [6.528, 6.528, 6.528], "face": "(110)", "cells_in_the_ending": 1, "outer_planes_before_relaxing": "InSb, InSb at 2.3 Å", "on_the_relaxed_bare_face": "each element's outermost atom lies at a depth of 0.0 Å for Sb and 0.8 Å for In", "hse06_gap_eV": 0.09, "r2scan_rvv10_gap_without_spin_orbit_coupling_eV": 0.09, "spin_orbit_coupling_included": true, "bare_ionisation_energy_eV": 4.59, "bare_electron_affinity_eV": 4.5}, "film": {"formula": "PtP2", "space_group": "Pa-3", "lattice_lengths_A": [5.713, 5.713, 5.713], "face": "(110)", "cells_in_the_ending": 1, "outer_planes_before_relaxing": "P, Pt₂P₂ at 0.9 Å, P₂ at 1.9 Å, Pt₂P₂ at 2.9 Å (the cut goes through a plane of P₂, and leaves it partly filled, with P)", "on_the_relaxed_bare_face": "each element's outermost atom lies at a depth of 0.0 Å for P and 1.1 Å for Pt", "note": "The lattice lengths are the unstrained crystal's, and the bare levels the strained film's.", "hse06_gap_eV": 1.76, "r2scan_rvv10_gap_without_spin_orbit_coupling_eV": 1.41, "spin_orbit_coupling_included": true, "bare_ionisation_energy_eV": 5.84, "bare_electron_affinity_eV": 4.08}, "fit": "2 cells of PtP₂(110) on 3 of InSb(110), with [1-10] along [1-1-2], in 90.4 Å² and 192 atoms; the film is strained by −1.1% and −1.1% in the plane and +0.8% along its normal", "values": {"valence_offset_eV": -0.29, "conduction_offset_eV": 1.37, "work_of_separation_J_per_m2": 1.25, "shortest_distance_across_A": 2.53, "interface_dipole_eV": 0.96, "alignment": "straddling (type I), with the lower conduction edge in InSb and the higher valence edge in InSb"}, "standard_errors": {}, "definitions": {"valence_offset_eV": "The film's valence edge less the substrate's.", "conduction_offset_eV": "The film's conduction edge less the substrate's.", "work_of_separation_J_per_m2": "The energy to part the interface into two relaxed slabs, with the film still strained.", "shortest_distance_across_A": "The shortest distance between an atom of the substrate and one of the film.", "interface_dipole_eV": "How far joining raises the film's levels against the substrate's, from where a common vacuum level puts them."}, "search": ["the learned potential PET-MAD, with D3's dispersion, relaxed 32 placings, and has a work of separation of 1.36 J/m² for this one", "InSb ends, before relaxing and in one cell of its face, in InSb, InSb at 2.3 Å", "PtP₂ ends, before relaxing and in one cell of its face, in P, Pt₂P₂ at 0.9 Å, P₂ at 1.9 Å, Pt₂P₂ at 2.9 Å (the cut goes through a plane of P₂, and leaves it partly filled, with P)"], "other_endings": [], "bonding": "shortest distance across 2.53 Å (P–In, the film's atom first); contacts within 1.17 times their covalent radii and 0.7 Å of both atoms' shortest: P–In 6.6 per nm² at 2.53–2.67 Å, Pt–In 1.1 per nm² at 2.65 Å, P–Sb 1.1 per nm² at 2.67 Å, Pt–Sb 6.6 per nm² at 2.69–2.90 Å", "structure": {"cell_A": [[4.616, 6.528, 0.0], [-9.231, 6.528, 0.0], [0.0, 0.0, 57.6]], "symbols": "In Sb In Sb In Sb In Sb In Sb In Sb In Sb In Sb In Sb In Sb In Sb In Sb In Sb In Sb In Sb In Sb In Sb In Sb In Sb In Sb In Sb In Sb In Sb In Sb In Sb In Sb In Sb In Sb In Sb In Sb P Pt Pt P P P P Pt Pt P P P P Pt Pt P P P P Pt Pt P P P P Pt Pt P P P P Pt Pt P P P P Pt Pt P P P P Pt Pt P P P P Pt Pt P P P P Pt Pt P P P P Pt Pt P P P P Pt Pt P P P P Pt Pt P P P P Pt Pt P P P P Pt Pt P P P P Pt Pt P P P P Pt Pt P P P P Pt Pt P P P P Pt Pt P P P P Pt Pt P P P P Pt Pt P P P P Pt Pt P P P", "substrate_atoms": 60, "positions_from_the_learned_potential_A": [[-2.31, 10.26, 7.48], [-4.62, 11.63, 6.67], [-4.61, 6.47, 9.17], [-2.3, 8.11, 9.26], [-2.31, 9.79, 11.54], [-4.62, 11.42, 11.54], [-4.62, 6.53, 13.84], [-2.31, 8.16, 13.84], [-2.31, 9.79, 16.15], [-4.62, 11.42, 16.15], [-4.62, 6.53, 18.46], [-2.31, 8.16, 18.46], [-2.31, 9.79, 20.77], [-4.62, 11.42, 20.77], [-4.62, 6.53, 23.08], [-2.31, 8.16, 23.08], [-2.25, 9.97, 25.4], [-4.67, 11.51, 25.38], [-3.89, 6.63, 27.53], [-2.45, 10.36, 28.28], [2.3, 3.73, 7.48], [0.0, 5.1, 6.67], [-4.61, 13.0, 9.17], [-6.92, 8.11, 9.26], [2.31, 3.26, 11.54], [-0.0, 4.9, 11.54], [0.0, 0.0, 13.84], [-6.92, 8.16, 13.84], [-6.92, 9.79, 16.15], [-0.0, 4.9, 16.15], [0.0, 0.0, 18.46], [-6.92, 8.16, 18.46], [2.31, 3.26, 20.77], [-0.0, 4.9, 20.77], [0.0, 0.0, 23.08], [-6.92, 8.16, 23.08], [-6.89, 9.73, 25.37], [-0.12, 4.54, 25.24], [3.52, 6.44, 27.52], [-6.19, 8.25, 27.75], [-2.31, 3.73, 7.48], [-4.62, 5.1, 6.67], [0.01, 6.47, 9.17], [2.31, 8.11, 9.26], [-2.31, 3.26, 11.54], [-4.62, 4.9, 11.54], [0.0, 6.53, 13.84], [-2.31, 1.63, 13.84], [-2.31, 3.26, 16.15], [-4.62, 4.9, 16.15], [0.0, 6.53, 18.46], [2.31, 8.16, 18.46], [-2.31, 3.26, 20.77], [-4.62, 4.9, 20.77], [0.0, 6.53, 23.08], [-2.31, 1.63, 23.08], [-2.49, 2.96, 25.51], [-4.45, 4.96, 25.35], [0.02, 4.58, 27.99], [1.31, 8.07, 27.9], [-5.93, 4.59, 50.93], [-0.24, 6.65, 49.91], [-2.6, 3.07, 49.94], [-2.46, 7.23, 50.2], [-2.55, 9.44, 49.96], [-4.38, 4.5, 49.29], [-5.54, 7.8, 49.12], [-1.39, 9.83, 47.91], [-3.72, 6.59, 48.16], [-7.31, 5.26, 47.94], [-0.12, 7.87, 48.0], [-1.91, 5.28, 47.26], [-3.08, 8.53, 46.91], [-2.54, 3.32, 46.0], [-0.26, 6.55, 46.02], [-4.84, 3.88, 45.97], [-4.83, 6.04, 46.04], [-2.05, 7.84, 45.12], [-3.2, 11.1, 44.87], [-3.71, 6.56, 43.98], [-1.4, 9.83, 43.98], [-5.01, 8.56, 43.98], [-2.42, 4.56, 43.98], [0.4, 8.55, 43.09], [-5.37, 5.29, 42.83], [-0.25, 6.56, 41.94], [-2.56, 3.3, 41.94], [-2.57, 7.12, 41.95], [-2.55, 9.28, 41.95], [-4.36, 4.58, 41.05], [-5.51, 7.84, 40.8], [-1.4, 9.82, 39.91], [-3.7, 6.56, 39.91], [-7.31, 5.3, 39.9], [-0.11, 7.82, 39.9], [-1.9, 5.29, 39.02], [-3.06, 8.55, 38.76], [-2.56, 3.3, 37.87], [-0.25, 6.56, 37.87], [-4.88, 3.85, 37.88], [-4.86, 6.01, 37.88], [-2.05, 7.84, 36.98], [-3.2, 11.1, 36.73], [-3.71, 6.56, 35.84], [-1.4, 9.83, 35.84], [-5.01, 8.56, 35.83], [-2.42, 4.56, 35.83], [0.4, 8.55, 34.94], [-5.37, 5.29, 34.69], [-0.24, 6.56, 33.81], [-2.55, 3.29, 33.8], [-2.55, 7.11, 33.83], [-2.55, 9.27, 33.82], [-4.37, 4.55, 32.93], [-5.49, 7.82, 32.71], [-1.42, 9.81, 31.8], [-3.7, 6.54, 31.82], [-7.31, 5.29, 31.74], [-0.13, 7.82, 31.77], [-1.93, 5.27, 30.87], [-3.08, 8.47, 30.62], [-2.6, 3.28, 29.8], [-0.28, 6.57, 29.73], [-4.9, 3.86, 29.79], [-4.85, 5.98, 29.84], [-2.02, 7.82, 28.81], [-1.32, 1.33, 50.93], [-4.85, 9.92, 49.91], [-7.21, 6.33, 49.94], [2.15, 3.97, 50.2], [2.07, 6.18, 49.96], [0.24, 1.23, 49.29], [-0.92, 4.54, 49.12], [3.23, 6.57, 47.91], [0.9, 3.32, 48.16], [-2.69, 2.0, 47.94], [-4.73, 11.13, 48.0], [-6.53, 8.54, 47.26], [1.54, 5.26, 46.91], [-7.16, 6.58, 46.0], [-4.87, 9.81, 46.02], [-0.22, 0.62, 45.97], [-0.22, 2.77, 46.04], [2.56, 4.58, 45.12], [1.41, 7.84, 44.87], [0.91, 3.3, 43.98], [3.22, 6.56, 43.98], [-0.39, 5.3, 43.98], [-7.04, 7.82, 43.98], [-4.21, 11.81, 43.09], [-0.75, 2.03, 42.83], [-4.87, 9.83, 41.94], [-7.17, 6.56, 41.94], [2.04, 3.85, 41.95], [2.07, 6.01, 41.95], [0.26, 1.31, 41.05], [-0.9, 4.57, 40.8], [3.21, 6.56, 39.91], [0.91, 3.3, 39.91], [-2.7, 2.04, 39.9], [-4.73, 11.08, 39.9], [-6.52, 8.55, 39.02], [1.55, 5.29, 38.76], [-7.18, 6.56, 37.87], [-4.87, 9.83, 37.87], [-0.26, 0.59, 37.88], [-0.24, 2.75, 37.88], [2.56, 4.58, 36.98], [1.41, 7.84, 36.73], [0.91, 3.3, 35.84], [3.22, 6.56, 35.84], [-0.39, 5.3, 35.83], [-7.04, 7.82, 35.83], [-4.21, 11.81, 34.94], [-0.75, 2.03, 34.69], [-4.86, 9.83, 33.81], [-7.17, 6.56, 33.8], [2.05, 3.86, 33.81], [2.08, 6.02, 33.79], [0.26, 1.32, 32.91], [-0.89, 4.59, 32.66], [3.24, 6.56, 31.74], [0.9, 3.33, 31.78], [-2.71, 2.01, 31.77], [-4.72, 11.08, 31.73], [-6.53, 8.58, 30.97], [1.58, 5.31, 30.56], [-7.08, 6.64, 29.81], [-4.91, 9.72, 29.75], [-0.12, 0.62, 29.74], [-0.34, 2.76, 29.79], [2.57, 4.46, 28.8]], "relaxed_positions_A": [[-2.31, 10.26, 7.48], [-4.62, 11.63, 6.67], [-4.61, 6.47, 9.17], [-2.3, 8.11, 9.26], [-2.31, 9.79, 11.54], [-4.62, 11.42, 11.54], [-4.62, 6.53, 13.84], [-2.31, 8.16, 13.84], [-2.31, 9.79, 16.15], [-4.62, 11.42, 16.15], [-4.62, 6.53, 18.46], [-2.31, 8.16, 18.46], [-2.31, 9.79, 20.77], [-4.62, 11.42, 20.77], [-4.62, 6.53, 23.08], [-2.31, 8.16, 23.08], [-2.31, 10.0, 25.51], [-4.74, 11.5, 25.34], [-3.77, 6.63, 27.53], [-2.61, 10.72, 28.37], [2.3, 3.73, 7.48], [0.0, 5.1, 6.67], [-4.61, 13.0, 9.17], [-6.92, 8.11, 9.26], [2.31, 3.26, 11.54], [0.0, 4.9, 11.54], [0.0, 0.0, 13.84], [-6.92, 8.16, 13.84], [-6.92, 9.79, 16.15], [0.0, 4.9, 16.15], [0.0, 0.0, 18.46], [-6.92, 8.16, 18.46], [2.31, 3.26, 20.77], [0.0, 4.9, 20.77], [0.0, 0.0, 23.08], [-6.92, 8.16, 23.08], [-6.93, 9.68, 25.4], [-0.16, 4.53, 25.22], [3.5, 6.48, 27.5], [-6.07, 8.25, 27.72], [-2.31, 3.73, 7.48], [-4.62, 5.1, 6.67], [0.01, 6.47, 9.17], [2.31, 8.11, 9.26], [-2.31, 3.26, 11.54], [-4.62, 4.9, 11.54], [0.0, 6.53, 13.84], [-2.31, 1.63, 13.84], [-2.31, 3.26, 16.15], [-4.62, 4.9, 16.15], [0.0, 6.53, 18.46], [2.31, 8.16, 18.46], [-2.31, 3.26, 20.77], [-4.62, 4.9, 20.77], [0.0, 6.53, 23.08], [-2.31, 1.63, 23.08], [-2.53, 2.98, 25.49], [-4.49, 4.96, 25.38], [0.06, 4.56, 27.97], [1.23, 8.08, 27.85], [-5.91, 4.59, 50.92], [-0.21, 6.66, 49.9], [-2.57, 3.07, 49.93], [-2.44, 7.23, 50.18], [-2.52, 9.44, 49.95], [-4.35, 4.5, 49.28], [-5.52, 7.8, 49.1], [-1.36, 9.83, 47.89], [-3.69, 6.59, 48.14], [-7.28, 5.26, 47.92], [-0.09, 7.87, 47.99], [-1.89, 5.28, 47.25], [-3.05, 8.53, 46.89], [-2.52, 3.32, 45.99], [-0.23, 6.55, 46.01], [-4.81, 3.88, 45.95], [-4.81, 6.04, 46.03], [-2.03, 7.84, 45.11], [-3.18, 11.1, 44.86], [-3.69, 6.56, 43.97], [-1.37, 9.83, 43.97], [-4.98, 8.57, 43.96], [-2.4, 4.56, 43.96], [0.43, 8.55, 43.07], [-5.34, 5.29, 42.82], [-0.23, 6.57, 41.93], [-2.53, 3.3, 41.92], [-2.55, 7.12, 41.93], [-2.52, 9.28, 41.93], [-4.34, 4.58, 41.04], [-5.49, 7.84, 40.78], [-1.38, 9.83, 39.9], [-3.68, 6.57, 39.89], [-7.29, 5.3, 39.89], [-0.09, 7.82, 39.89], [-1.88, 5.29, 39.0], [-3.04, 8.56, 38.75], [-2.54, 3.3, 37.86], [-0.22, 6.56, 37.85], [-4.85, 3.86, 37.86], [-4.83, 6.01, 37.86], [-2.03, 7.84, 36.96], [-3.18, 11.1, 36.71], [-3.69, 6.56, 35.83], [-1.37, 9.83, 35.82], [-4.98, 8.57, 35.82], [-2.4, 4.56, 35.82], [0.43, 8.55, 34.93], [-5.34, 5.29, 34.68], [-0.22, 6.57, 33.79], [-2.54, 3.3, 33.78], [-2.53, 7.11, 33.8], [-2.52, 9.28, 33.8], [-4.35, 4.56, 32.9], [-5.47, 7.84, 32.67], [-1.4, 9.81, 31.77], [-3.67, 6.55, 31.78], [-7.28, 5.3, 31.73], [-0.11, 7.82, 31.75], [-1.93, 5.26, 30.86], [-3.03, 8.47, 30.52], [-2.61, 3.28, 29.77], [-0.28, 6.5, 29.75], [-4.95, 3.87, 29.74], [-4.82, 5.99, 29.81], [-1.9, 7.84, 28.73], [-1.29, 1.33, 50.92], [-4.83, 9.92, 49.9], [-7.19, 6.33, 49.93], [2.18, 3.97, 50.18], [2.1, 6.18, 49.95], [0.26, 1.23, 49.28], [-0.9, 4.54, 49.1], [3.26, 6.57, 47.89], [0.92, 3.33, 48.14], [-2.66, 2.0, 47.92], [-4.71, 11.13, 47.99], [-6.5, 8.54, 47.25], [1.56, 5.26, 46.89], [-7.13, 6.58, 45.99], [-4.85, 9.82, 46.01], [-0.2, 0.62, 45.95], [-0.19, 2.78, 46.03], [2.59, 4.58, 45.11], [1.44, 7.84, 44.86], [0.93, 3.3, 43.97], [3.24, 6.57, 43.97], [-0.37, 5.3, 43.96], [-7.01, 7.82, 43.96], [-4.19, 11.82, 43.07], [-0.73, 2.03, 42.82], [-4.84, 9.83, 41.93], [-7.15, 6.56, 41.92], [2.07, 3.86, 41.93], [2.09, 6.01, 41.93], [0.28, 1.32, 41.04], [-0.87, 4.58, 40.78], [3.24, 6.56, 39.9], [0.94, 3.3, 39.89], [-2.67, 2.04, 39.89], [-4.7, 11.09, 39.89], [-6.5, 8.55, 39.0], [1.58, 5.29, 38.75], [-7.15, 6.57, 37.86], [-4.84, 9.83, 37.85], [-0.24, 0.59, 37.86], [-0.21, 2.75, 37.86], [2.59, 4.58, 36.96], [1.44, 7.84, 36.71], [0.93, 3.3, 35.83], [3.24, 6.57, 35.82], [-0.37, 5.3, 35.82], [-7.01, 7.82, 35.82], [-4.19, 11.82, 34.93], [-0.73, 2.03, 34.68], [-4.83, 9.83, 33.79], [-7.14, 6.57, 33.78], [2.08, 3.85, 33.79], [2.11, 6.02, 33.77], [0.29, 1.32, 32.9], [-0.87, 4.58, 32.65], [3.26, 6.56, 31.73], [0.92, 3.32, 31.76], [-2.69, 2.01, 31.75], [-4.69, 11.08, 31.72], [-6.51, 8.59, 30.93], [1.61, 5.31, 30.56], [-7.05, 6.64, 29.75], [-4.86, 9.75, 29.72], [-0.1, 0.61, 29.72], [-0.33, 2.75, 29.77], [2.6, 4.49, 28.79]], "largest_force_eV_per_A": 0.051}, "notes_on_the_results": {"warnings": ["r²SCAN inverts InSb's bands, at least with spin–orbit coupling, so its shifts are those of its p and s levels at Γ, which were told apart once beforehand. Its edges are less sure for that.", "Alone, the slab of PtP₂ has states deep in its gap, as a face that isn't fully reconstructed does. Its bare levels, the dipole and the work may therefore be far from a real surface's, and so may the line-up where the crystals hardly bond.", "The joined cell has rearranged, moving an atom of Sb in InSb by 2.7 Å, and another search could end elsewhere.", "The crystals have begun to react or mix, and the values include that. These atoms have lost at least half of their shortest bonds to their own crystal, and are bonded to the other: 1 Sb of InSb (from In to P) and 1 In of InSb (from Sb to P)."]}, "run_times": ["structure search with the learned potential PET-MAD and D3 (192 atoms): 441 s on 16 vCPUs (AMD EPYC).", "r²SCAN+rVV10 potentials and edges of a bulk crystal in our DFT code, 2 runs (2 to 12 atoms): 4 to 5 s each on 16 vCPUs (AMD EPYC).", "HSE06 band edges of a bulk crystal in our DFT code, 2 runs (2 to 12 atoms): 6 to 7 s each on 16 vCPUs (AMD EPYC).", "r²SCAN+rVV10 relaxation of a slab in our DFT code, 3 runs (60 to 192 atoms): 85 to 451 s each on 16 vCPUs (AMD EPYC).", "r²SCAN+rVV10 single point of a slab in our DFT code, 3 runs (60 to 192 atoms): 38 to 328 s each on 16 vCPUs (AMD EPYC, Intel Xeon)."]}